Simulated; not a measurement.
{"series": "Single impacts of Ar at 14 eV on graphite(0001), at 45° from the normal", "what_changes": "the aim, and with it the azimuth", "about": "These values are gathered from the members' own records, and the series may have further members that aren't given here. A pair of members is compared in the methods that have both. The methods disagree on it if two put it in opposite orders, each by more than any stated margin, and it's otherwise too close to tell if one is within that margin. Signs are counted likewise. A percentage is null where the mean size is within the margin. Agreement between methods doesn't show that they're right.", "quantities": [{"quantity": "the share of its energy that the projectile takes away, in %", "methods_and_checks": ["Each value is from one trajectory of a neutral atom into a slab at rest, by Born–Oppenheimer dynamics in VASP in the functional that is named. In r²SCAN this method passed our check against measured scattering and trapping of noble gases on graphite, which doesn't test damage or sputtering. The periodic cells are small, which can change what leaves and the damage. Such cells were tested against much larger ones with Ar, on a learned potential. Where either cell lost an atom off its top, both lost as many in about 70%. The counts of broken bonds differed by 28% of their mean. Bonds are judged by distance."], "members": [{"member": "point 1 of an evenly scattered sequence", "note": "In r²SCAN: The Ar is reflected, and keeps 6.08 eV (43.4% of its energy). Nothing else leaves within 174 fs. No bond is left broken or new. Its own record lists a doubt.", "r²SCAN": 43.4}, {"member": "point 2 of an evenly scattered sequence", "note": "In r²SCAN: The Ar is reflected, and keeps 6.04 eV (43.1% of its energy). Nothing else leaves within 180 fs. No bond is left broken or new. Its own record lists a doubt.", "r²SCAN": 43.1}, {"member": "point 3 of an evenly scattered sequence", "note": "In r²SCAN: The Ar is reflected, and keeps 6.30 eV (45.0% of its energy). Nothing else leaves within 170 fs. No bond is left broken or new. Its own record lists a doubt.", "r²SCAN": 45.0}, {"member": "point 4 of an evenly scattered sequence", "note": "In r²SCAN: The Ar is reflected, and keeps 6.29 eV (44.9% of its energy). Nothing else leaves within 174 fs. No bond is left broken or new. Its own record lists a doubt.", "r²SCAN": 44.9}, {"member": "point 5 of an evenly scattered sequence", "note": "In r²SCAN: The Ar is reflected, and keeps 6.10 eV (43.5% of its energy). Nothing else leaves within 176 fs. No bond is left broken or new. Its own record lists a doubt.", "r²SCAN": 43.5}, {"member": "point 6 of an evenly scattered sequence", "note": "In r²SCAN: The Ar is reflected, and keeps 6.06 eV (43.3% of its energy). Nothing else leaves within 177 fs. No bond is left broken or new. Its own record lists a doubt.", "r²SCAN": 43.3}]}, {"quantity": "the projectile's greatest depth beneath the host's highest atom, in Å", "methods_and_checks": ["Each value is from one trajectory of a neutral atom into a slab at rest, by Born–Oppenheimer dynamics in VASP in the functional that is named. In r²SCAN this method passed our check against measured scattering and trapping of noble gases on graphite, which doesn't test damage or sputtering."], "members": [{"member": "point 1 of an evenly scattered sequence", "note": "Its own record lists a doubt.", "r²SCAN": -1.63}, {"member": "point 2 of an evenly scattered sequence", "note": "Its own record lists a doubt.", "r²SCAN": -1.63}, {"member": "point 3 of an evenly scattered sequence", "note": "Its own record lists a doubt.", "r²SCAN": -1.61}, {"member": "point 4 of an evenly scattered sequence", "note": "Its own record lists a doubt.", "r²SCAN": -1.61}, {"member": "point 5 of an evenly scattered sequence", "note": "Its own record lists a doubt.", "r²SCAN": -1.62}, {"member": "point 6 of an evenly scattered sequence", "note": "Its own record lists a doubt.", "r²SCAN": -1.63}]}, {"quantity": "the greatest kinetic energy of any of the slab's atoms, in eV", "methods_and_checks": ["Each value is from one trajectory of a neutral atom into a slab at rest, by Born–Oppenheimer dynamics in VASP in the functional that is named. In r²SCAN this method passed our check against measured scattering and trapping of noble gases on graphite, which doesn't test damage or sputtering."], "members": [{"member": "point 1 of an evenly scattered sequence", "note": "Its own record lists a doubt.", "r²SCAN": 1.31}, {"member": "point 2 of an evenly scattered sequence", "note": "Its own record lists a doubt.", "r²SCAN": 1.31}, {"member": "point 3 of an evenly scattered sequence", "note": "Its own record lists a doubt.", "r²SCAN": 1.32}, {"member": "point 4 of an evenly scattered sequence", "note": "Its own record lists a doubt.", "r²SCAN": 1.36}, {"member": "point 5 of an evenly scattered sequence", "note": "Its own record lists a doubt.", "r²SCAN": 1.29}, {"member": "point 6 of an evenly scattered sequence", "note": "Its own record lists a doubt.", "r²SCAN": 1.24}]}, {"quantity": "the potential energy at the step with the greatest force on the projectile, in eV", "methods_and_checks": ["Single points in VASP on structures from one r²SCAN trajectory for each member, counted from the slab at rest and the projectile far away. All the methods share those structures, and what an impact leaves is partly chance, so their agreement doesn't make a jump between members a trend. No such energy has been checked against a measurement."], "members": [{"member": "point 1 of an evenly scattered sequence", "note": "Its own record lists a doubt.", "r²SCAN": 4.65, "r²SCAN+rVV10": 4.48, "PBEsol": 4.24, "RPBE": 4.97}, {"member": "point 2 of an evenly scattered sequence", "note": "Its own record lists a doubt.", "r²SCAN": 4.31, "r²SCAN+rVV10": 4.14, "PBEsol": 3.92, "RPBE": 4.65}, {"member": "point 3 of an evenly scattered sequence", "note": "Its own record lists a doubt.", "r²SCAN": 5.2, "r²SCAN+rVV10": 5.02, "PBEsol": 4.73, "RPBE": 5.51}, {"member": "point 4 of an evenly scattered sequence", "note": "Its own record lists a doubt.", "r²SCAN": 5.36, "r²SCAN+rVV10": 5.18, "PBEsol": 4.88, "RPBE": 5.68}, {"member": "point 5 of an evenly scattered sequence", "note": "Its own record lists a doubt.", "r²SCAN": 4.72, "r²SCAN+rVV10": 4.56, "PBEsol": 4.31, "RPBE": 5.05}, {"member": "point 6 of an evenly scattered sequence", "note": "Its own record lists a doubt.", "r²SCAN": 4.43, "r²SCAN+rVV10": 4.26, "PBEsol": 4.04, "RPBE": 4.76}], "agreement": {"margin": 0.2, "all methods": {"on_each_member's_sign": {"agree": 6, "disagree": 0}, "on_each_pair's_order": {"agree": 11, "disagree": 0, "too_close_to_tell": 4}}, "r²SCAN+rVV10 against r²SCAN": {"on_each_member's_sign": {"agree": 6, "disagree": 0}, "on_each_pair's_order": {"agree": 12, "disagree": 0, "too_close_to_tell": 3}, "mean_difference": -0.172, "mean_absolute_difference_as_percent_of_the_mean_size": 3.6, "mean_absolute_difference_in_changes_between_members_as_percent_of_their_mean_size": 1.7}, "PBEsol against r²SCAN": {"on_each_member's_sign": {"agree": 6, "disagree": 0}, "on_each_pair's_order": {"agree": 11, "disagree": 0, "too_close_to_tell": 4}, "mean_difference": -0.425, "mean_absolute_difference_as_percent_of_the_mean_size": 8.9, "mean_absolute_difference_in_changes_between_members_as_percent_of_their_mean_size": 9.0}, "RPBE against r²SCAN": {"on_each_member's_sign": {"agree": 6, "disagree": 0}, "on_each_pair's_order": {"agree": 12, "disagree": 0, "too_close_to_tell": 3}, "mean_difference": 0.325, "mean_absolute_difference_as_percent_of_the_mean_size": 6.8, "mean_absolute_difference_in_changes_between_members_as_percent_of_their_mean_size": 2.5}}}]}